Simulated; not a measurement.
{"material": "P6₃/mmc V₂AlC(0001) on Pnma GdAlO₃(100)", "family": "metals on semiconductors and insulators", "design": {"substrate": "GdAlO3", "film": "V2AlC", "fit": 1}, "method": "One abrupt interface between two stoichiometric slabs in vacuum, at 0 K, with the film strained to the substrate. Indices are on the axes of each space group's standard setting. Each crystal was relaxed beforehand in r²SCAN+rVV10 in VASP. The learned potential PET-MAD ranked its faces and endings, and with D3 chose the arrangement, and but for magnetic metals and some other magnets set the film's thinning and inner displacements and each slab's far face, which DFT holds as they are. r²SCAN+rVV10 in our DFT code (PAW, 480 eV, dipole correction) relaxed up to 6 Å on each side of the interface, and the same atoms of each slab alone, for up to three pairs of endings. The values are those of the pair with the highest work of separation less the cost of its two cuts, which is the potential's less what the bare slabs gain in DFT. Band edges are those of the unstrained bulk crystals in HSE06, plus any spin–orbit shift from r²SCAN in VASP, lined up by the atoms' potentials in each slab's middle, and followed to the interface along any field there.", "check_against_measurements": {"summary": "The barriers were compared with published measurements on 249 pairs, whatever face was measured and with a pair's two barriers related by its measured gap, and were 0.45 eV off for electrons and 0.53 for holes (root mean square), with the largest misses on wide gaps. Their differences between two substrates under one metal beat predicting none, though for electrons only narrowly without the gaps of over 5 eV, but those between two metals on one substrate didn't: they were 0.44 eV off against 0.38, though 70% of those measured at 0.2 eV or more had the right sign. The works were compared with those of 62 pairs, mostly from liquid drops on ceramics or glass and then raised by 28% (the median by which the solid metals' calculated surface energies exceed their liquids' measured surface tensions), and were 0.76 J/m² too high on average, most of all on nitrides, SiC and diamond, and their differences were worse than predicting none (1.04 against 0.54 J/m²). The dipole is unchecked. Where two metals' barriers were calculated to differ by 0.65 eV or more, the measured difference was typically a third of that, so a ranking of metals is the calculation's, and may not hold in real contacts. The 25 electron barriers that were calculated at 0.6 eV or less, with 1.5 eV or more for holes, were 0.5 eV too low on average. About a fifth of the library was added after this comparison: most of its magnets, ordered alloys and semimetals, every crystal of over 24 atoms, and those with Pr, Nd or a noble gas. Eleven electron barriers with those metals, seven of them Cr's, were then 0.77 eV off, or 0.43 without Cr on BN, which was 2.2 eV too low. Three more were stopped unfinished.", "properties": {"electron barrier": {"bar": "missed, with an error in a change of substrate of 0.63 eV, against a bar of 0.40 and 1.31 for predicting no change", "least_change_taken_as_resolved": "0.65 eV"}, "hole barrier": {"bar": "missed, with an error in a change of substrate of 0.80 eV, against a bar of 0.40 and 1.71 for predicting no change", "least_change_taken_as_resolved": "0.8 eV"}}, "failed": {"a barrier's change between two metals on one substrate": "an error of 0.44 eV, against a bar of 0.40 and 0.38 for predicting no change", "work of separation": "an error in a change of 1.04 J/m², against a bar of 0.45 and 0.54 for predicting no change"}}, "known_limit": "Against measurements of liquid metals on crystals with a gap, this method's works of separation did worse than predicting no change. They are those of ideal, clean faces, and can be many times the measured ones, above all on diamond, SiC and nitrides. Where our DFT code holds a lanthanide's 4f shell in the core, it uses pslibrary's PAW files with an added f projector. That projector was set by agreement with VASP, so a repeat in VASP isn't wholly independent.", "warnings": ["The 4f electrons of Gd are held in the core, as for a trivalent atom, by pslibrary's PAW files with an added f projector that was set by agreement with VASP.", "Nothing tests how far the two crystals would react in time, or whether this interface could be grown. Other faces, endings or oxygen contents can give very different values."], "substrate": {"formula": "GdAlO3", "space_group": "Pnma", "lattice_lengths_A": [5.278, 7.403, 5.214], "face": "(100)", "cells_in_the_ending": 1, "outer_planes_before_relaxing": "O₂, GdAl₂O₂ at 1.1 Å, Gd at 1.3 Å, O₂ at 2.3 Å", "on_the_relaxed_bare_face": "each element's outermost atom lies at a depth of 0.0 Å for O, 0.7 Å for Gd and 1.0 Å for Al", "hse06_gap_eV": 6.84, "r2scan_rvv10_gap_without_spin_orbit_coupling_eV": 5.81, "spin_orbit_coupling_included": true, "bare_ionisation_energy_eV": 7.83, "bare_electron_affinity_eV": 0.99}, "film": {"formula": "V2AlC", "space_group": "P6_3/mmc", "lattice_lengths_A": [2.88, 2.88, 13.097], "face": "(0001)", "cells_in_the_ending": 1, "outer_planes_before_relaxing": "V, C at 1.1 Å, V at 2.3 Å", "on_the_relaxed_bare_face": "each element's outermost atom lies at a depth of 0.0 Å for V, 1.1 Å for C and 4.4 Å for Al", "note": "The lattice lengths are the unstrained crystal's, and the bare levels the strained film's.", "bare_work_function_eV": 4.93}, "fit": "11 cells of V₂AlC(0001) on 2 of GdAlO₃(100), with [5-4-10] along [010], in 77.2 Å² and 228 atoms; the film is strained by +2.0% and −4.2% in the plane and +0.7% along its normal", "values": {"electron_barrier_eV": 2.29, "hole_barrier_eV": 4.55, "work_of_separation_J_per_m2": 2.32, "shortest_distance_across_A": 1.89, "interface_dipole_eV": 1.66}, "standard_errors": {}, "definitions": {"electron_barrier_eV": "The substrate's conduction edge less the Fermi level.", "hole_barrier_eV": "The Fermi level less the substrate's valence edge.", "work_of_separation_J_per_m2": "The energy to part the interface into two relaxed slabs, with the film still strained.", "shortest_distance_across_A": "The shortest distance between an atom of the substrate and one of the film.", "interface_dipole_eV": "How far joining raises the film's levels against the substrate's, from where a common vacuum level puts them."}, "search": ["the learned potential PET-MAD, with D3's dispersion, relaxed 32 placings of 2 pairs of endings, and has a work of separation of 2.81 J/m² for this one", "GdAlO₃ ends, before relaxing and in one cell of its face, in O₂, GdAl₂O₂ at 1.1 Å, Gd at 1.3 Å, O₂ at 2.3 Å", "V₂AlC ends, before relaxing and in one cell of its face, in V, C at 1.1 Å, V at 2.3 Å", "the potential has no spin, and was given Y in place of Gd"], "other_endings": ["in the same DFT with V₂AlC ending in Al, V at 2.1 Å, which ranks 0.79 J/m² behind: electron barrier 2.62 eV, hole barrier 4.22 eV, dipole +0.70 eV and work of separation 1.48 J/m², with a bare work function of 4.31 eV for V₂AlC and Al–O nearest across (its joined cell's furthest atom, of O, moved 0.33 Å)"], "bonding": "shortest distance across 1.89 Å (V–O, the film's atom first); contacts within 1.17 times their covalent radii and 0.7 Å of both atoms' shortest: V–O 13.0 per nm² at 1.89–2.47 Å, V–Al 3.9 per nm² at 2.79–3.03 Å, V–Gd 1.3 per nm² at 2.86 Å", "structure": {"cell_A": [[0.0, 7.403, 0.0], [-10.429, 0.0, 0.0], [0.0, 0.0, 44.8]], "symbols": "O O Gd O Al Al O Gd O O O O Gd O Al Al O Gd O O O O Gd O Al Al O Gd O O O O Gd O Al Al O Gd O O O O Gd O Al Al O Gd O O O O Gd O Al Al O Gd O O O O Gd O Al Al O Gd O O O O Gd O Al Al O Gd O O O O Gd O Al Al O Gd O O O O Gd O Al Al O Gd O O O O Gd O Al Al O Gd O O O O Gd O Al Al O Gd O O O O Gd O Al Al O Gd O O O O Gd O Al Al O Gd O O Al V C V Al V C V Al V C V Al V C V Al V C V Al V C V Al V C V Al V C V Al V C V Al V C V Al V C V Al V C V Al V C V Al V C V Al V C V Al V C V Al V C V Al V C V Al V C V Al V C V Al V C V Al V C V", "substrate_atoms": 140, "positions_from_the_learned_potential_A": [[-1.66, 3.58, 7.19], [-1.65, 0.12, 7.19], [-2.44, 5.55, 7.87], [-4.78, 1.85, 7.92], [-5.34, 0.09, 8.19], [-5.34, 3.61, 8.19], [-0.23, 5.55, 8.14], [-2.57, 1.85, 8.25], [-3.71, 4.0, 9.13], [-3.7, 7.11, 9.13], [-1.05, 3.39, 9.73], [-1.05, 0.31, 9.73], [-5.1, 5.55, 10.47], [-3.04, 1.85, 10.63], [-2.61, 0.01, 10.72], [-2.61, 3.69, 10.72], [-2.19, 5.55, 10.8], [-0.04, 1.85, 11.03], [-4.12, 4.01, 11.84], [-4.12, 7.09, 11.84], [-1.54, 3.39, 12.29], [-1.54, 0.32, 12.29], [-2.66, 5.55, 13.16], [-4.82, 1.85, 13.29], [-5.21, 0.0, 13.37], [-5.21, 3.7, 13.37], [-0.4, 5.55, 13.46], [-2.56, 1.85, 13.59], [-3.73, 4.0, 14.5], [-3.73, 7.1, 14.5], [-1.12, 3.4, 14.88], [-1.12, 0.3, 14.88], [-5.16, 5.55, 15.8], [-3.0, 1.85, 15.93], [-2.61, 0.0, 16.01], [-2.61, 3.7, 16.01], [-2.21, 5.55, 16.09], [-0.05, 1.85, 16.23], [-4.1, 4.0, 17.14], [-4.1, 7.1, 17.14], [-1.49, 3.4, 17.52], [-1.49, 0.3, 17.52], [-2.66, 5.55, 18.44], [-4.82, 1.85, 18.57], [-5.21, 0.0, 18.65], [-5.21, 3.7, 18.65], [-0.4, 5.55, 18.73], [-2.56, 1.85, 18.87], [-3.72, 4.02, 19.79], [-3.71, 7.1, 19.78], [-1.12, 3.4, 20.16], [-1.11, 0.32, 20.18], [-5.15, 5.53, 21.03], [-3.01, 1.86, 21.23], [-2.62, 7.39, 21.27], [-2.61, 3.73, 21.28], [-2.2, 5.56, 21.34], [-0.04, 1.9, 21.45], [-4.09, 4.03, 22.49], [-4.15, 7.03, 22.43], [-1.5, 3.51, 22.8], [-1.57, 0.24, 22.82], [-2.67, 5.58, 23.64], [-4.76, 1.83, 23.72], [-5.25, 7.36, 24.02], [-5.32, 3.62, 24.0], [-0.44, 5.6, 24.15], [-2.59, 1.93, 23.92], [-2.96, 3.95, 25.23], [-3.65, 7.1, 25.12], [-6.87, 3.58, 7.19], [-6.87, 0.12, 7.19], [-7.66, 5.55, 7.87], [-9.99, 1.85, 7.92], [-0.12, 0.09, 8.19], [-0.12, 3.61, 8.19], [-5.45, 5.55, 8.14], [-7.78, 1.85, 8.25], [-8.92, 4.0, 9.13], [-8.92, 7.11, 9.13], [-6.27, 3.39, 9.73], [-6.27, 0.31, 9.73], [-10.32, 5.55, 10.47], [-8.26, 1.85, 10.63], [-7.82, 0.01, 10.72], [-7.82, 3.69, 10.72], [-7.4, 5.55, 10.8], [-5.26, 1.85, 11.03], [-9.33, 4.01, 11.84], [-9.33, 7.09, 11.84], [-6.75, 3.39, 12.29], [-6.75, 0.32, 12.29], [-7.87, 5.55, 13.16], [-10.03, 1.85, 13.29], [0.0, 0.0, 13.37], [0.0, 3.7, 13.37], [-5.61, 5.55, 13.46], [-7.77, 1.85, 13.59], [-8.94, 4.0, 14.5], [-8.94, 7.1, 14.5], [-6.33, 3.4, 14.88], [-6.33, 0.3, 14.88], [-10.38, 5.55, 15.8], [-8.22, 1.85, 15.93], [-7.82, 0.0, 16.01], [-7.82, 3.7, 16.01], [-7.42, 5.55, 16.09], [-5.26, 1.85, 16.23], [-9.31, 4.0, 17.14], [-9.31, 7.1, 17.14], [-6.7, 3.4, 17.52], [-6.7, 0.3, 17.52], [-7.87, 5.55, 18.44], [-10.03, 1.85, 18.57], [0.0, 0.0, 18.65], [0.0, 3.7, 18.65], [-5.61, 5.55, 18.73], [-7.77, 1.85, 18.87], [-8.9, 4.0, 19.75], [-8.92, 7.08, 19.79], [-6.31, 3.39, 20.2], [-6.31, 0.29, 20.2], [-10.38, 5.57, 21.01], [-8.22, 1.84, 21.22], [-7.82, 7.38, 21.3], [-7.83, 3.72, 21.29], [-7.38, 5.55, 21.41], [-5.28, 1.83, 21.52], [-9.41, 4.01, 22.28], [-9.33, 7.07, 22.43], [-6.74, 3.37, 22.84], [-6.73, 0.25, 22.9], [-7.85, 5.59, 23.72], [-10.19, 1.85, 23.72], [-0.1, 7.4, 23.9], [-0.01, 3.78, 23.92], [-5.59, 5.42, 24.21], [-7.98, 1.85, 23.98], [-8.81, 3.9, 24.65], [-9.14, 7.29, 25.11], [-6.61, 0.55, 37.61], [-7.87, 6.85, 35.4], [-6.29, 6.41, 34.27], [-6.61, 0.59, 33.13], [-7.86, 6.89, 30.97], [-6.63, 0.59, 28.85], [-6.27, 6.44, 27.69], [-7.83, 6.92, 26.55], [-8.51, 2.57, 37.61], [-9.77, 1.47, 35.4], [-8.19, 1.03, 34.27], [-8.5, 2.61, 33.13], [-9.76, 1.51, 30.97], [-8.53, 2.61, 28.78], [-8.21, 1.04, 27.67], [-9.81, 1.39, 26.51], [-7.56, 5.26, 37.61], [-8.82, 4.16, 35.4], [-7.24, 3.72, 34.27], [-7.56, 5.3, 33.13], [-8.81, 4.2, 30.97], [-7.57, 5.31, 28.77], [-7.22, 3.74, 27.64], [-8.8, 4.08, 26.52], [-0.92, 1.9, 37.61], [-2.18, 0.79, 35.4], [-0.6, 0.36, 34.27], [-0.92, 1.93, 33.13], [-2.17, 0.84, 30.97], [-0.9, 1.92, 28.77], [-0.61, 0.31, 27.61], [-2.27, 0.69, 26.56], [-10.4, 4.59, 37.61], [-1.24, 3.49, 35.4], [-10.09, 3.05, 34.27], [-10.4, 4.63, 33.13], [-1.22, 3.53, 30.97], [-10.41, 4.62, 28.73], [-10.12, 3.02, 27.58], [-1.38, 3.46, 26.56], [-9.45, 7.28, 37.61], [-0.29, 6.18, 35.4], [-9.14, 5.74, 34.27], [-9.45, 7.32, 33.13], [-0.28, 6.22, 30.97], [-9.46, 7.29, 28.8], [-9.14, 5.72, 27.58], [-0.26, 6.17, 26.4], [-3.77, 1.22, 37.61], [-5.03, 0.12, 35.4], [-3.45, 7.08, 34.27], [-3.76, 1.26, 33.13], [-5.02, 0.16, 30.97], [-3.75, 1.29, 28.86], [-3.44, 7.07, 27.82], [-4.96, 0.12, 26.67], [-2.82, 3.92, 37.61], [-4.08, 2.81, 35.4], [-2.5, 2.37, 34.27], [-2.82, 3.95, 33.13], [-4.07, 2.86, 30.97], [-2.8, 3.94, 28.84], [-2.52, 2.33, 27.68], [-4.09, 2.88, 26.56], [-1.87, 6.61, 37.61], [-3.13, 5.5, 35.4], [-1.55, 5.07, 34.27], [-1.87, 6.64, 33.13], [-3.12, 5.55, 30.97], [-1.83, 6.62, 28.81], [-1.58, 5.06, 27.62], [-3.19, 5.53, 26.59], [-5.66, 3.24, 37.61], [-6.93, 2.14, 35.4], [-5.34, 1.7, 34.27], [-5.66, 3.28, 33.13], [-6.91, 2.18, 30.97], [-5.67, 3.3, 28.82], [-5.31, 1.7, 27.75], [-6.82, 2.13, 26.65], [-4.71, 5.93, 37.61], [-5.98, 4.83, 35.4], [-4.4, 4.39, 34.27], [-4.71, 5.97, 33.13], [-5.96, 4.87, 30.97], [-4.72, 5.95, 28.86], [-4.41, 4.41, 27.69], [-5.98, 4.9, 26.46]], "relaxed_positions_A": [[-1.66, 3.58, 7.19], [-1.65, 0.12, 7.19], [-2.44, 5.55, 7.87], [-4.78, 1.85, 7.92], [-5.34, 0.09, 8.19], [-5.34, 3.61, 8.19], [-0.23, 5.55, 8.14], [-2.57, 1.85, 8.25], [-3.71, 4.0, 9.13], [-3.7, 7.11, 9.13], [-1.05, 3.39, 9.73], [-1.05, 0.31, 9.73], [-5.1, 5.55, 10.47], [-3.04, 1.85, 10.63], [-2.61, 0.01, 10.72], [-2.61, 3.69, 10.72], [-2.19, 5.55, 10.8], [-0.04, 1.85, 11.03], [-4.12, 4.01, 11.84], [-4.12, 7.09, 11.84], [-1.54, 3.39, 12.29], [-1.54, 0.32, 12.29], [-2.66, 5.55, 13.16], [-4.82, 1.85, 13.29], [-5.21, 0.0, 13.37], [-5.21, 3.7, 13.37], [-0.4, 5.55, 13.46], [-2.56, 1.85, 13.59], [-3.73, 4.0, 14.5], [-3.73, 7.1, 14.5], [-1.12, 3.4, 14.88], [-1.12, 0.3, 14.88], [-5.16, 5.55, 15.8], [-3.0, 1.85, 15.93], [-2.61, 0.0, 16.01], [-2.61, 3.7, 16.01], [-2.21, 5.55, 16.09], [-0.05, 1.85, 16.23], [-4.1, 4.0, 17.14], [-4.1, 7.1, 17.14], [-1.49, 3.4, 17.52], [-1.49, 0.3, 17.52], [-2.66, 5.55, 18.44], [-4.82, 1.85, 18.57], [-5.21, 0.0, 18.65], [-5.21, 3.7, 18.65], [-0.4, 5.55, 18.73], [-2.56, 1.85, 18.87], [-3.74, 3.99, 19.8], [-3.73, 7.12, 19.79], [-1.12, 3.41, 20.15], [-1.12, 0.31, 20.16], [-5.15, 5.54, 21.08], [-2.97, 1.85, 21.25], [-2.6, 7.39, 21.29], [-2.6, 3.72, 21.3], [-2.22, 5.56, 21.32], [-0.02, 1.88, 21.48], [-4.06, 4.01, 22.5], [-4.08, 7.07, 22.45], [-1.47, 3.52, 22.81], [-1.49, 0.23, 22.81], [-2.6, 5.57, 23.73], [-4.79, 1.84, 23.79], [-5.17, 7.35, 23.95], [-5.24, 3.67, 23.96], [-0.35, 5.61, 24.12], [-2.53, 1.9, 24.04], [-3.17, 3.89, 25.24], [-3.72, 7.11, 25.17], [-6.87, 3.58, 7.19], [-6.87, 0.12, 7.19], [-7.66, 5.55, 7.87], [-9.99, 1.85, 7.92], [-0.12, 0.09, 8.19], [-0.12, 3.61, 8.19], [-5.45, 5.55, 8.14], [-7.78, 1.85, 8.25], [-8.92, 4.0, 9.13], [-8.92, 7.11, 9.13], [-6.27, 3.39, 9.73], [-6.27, 0.31, 9.73], [-10.32, 5.55, 10.47], [-8.26, 1.85, 10.63], [-7.82, 0.01, 10.72], [-7.82, 3.69, 10.72], [-7.4, 5.55, 10.8], [-5.26, 1.85, 11.03], [-9.33, 4.01, 11.84], [-9.33, 7.09, 11.84], [-6.75, 3.39, 12.29], [-6.75, 0.32, 12.29], [-7.87, 5.55, 13.16], [-10.03, 1.85, 13.29], [0.0, 0.0, 13.37], [0.0, 3.7, 13.37], [-5.61, 5.55, 13.46], [-7.77, 1.85, 13.59], [-8.94, 4.0, 14.5], [-8.94, 7.1, 14.5], [-6.33, 3.4, 14.88], [-6.33, 0.3, 14.88], [-10.38, 5.55, 15.8], [-8.22, 1.85, 15.93], [-7.82, 0.0, 16.01], [-7.82, 3.7, 16.01], [-7.42, 5.55, 16.09], [-5.26, 1.85, 16.23], [-9.31, 4.0, 17.14], [-9.31, 7.1, 17.14], [-6.7, 3.4, 17.52], [-6.7, 0.3, 17.52], [-7.87, 5.55, 18.44], [-10.03, 1.85, 18.57], [0.0, 0.0, 18.65], [0.0, 3.7, 18.65], [-5.61, 5.55, 18.73], [-7.77, 1.85, 18.87], [-8.93, 3.99, 19.75], [-8.93, 7.11, 19.78], [-6.32, 3.4, 20.17], [-6.32, 0.29, 20.17], [-10.38, 5.55, 21.05], [-8.18, 1.84, 21.22], [-7.81, 7.39, 21.29], [-7.82, 3.72, 21.29], [-7.41, 5.55, 21.35], [-5.26, 1.84, 21.52], [-9.36, 3.99, 22.32], [-9.3, 7.11, 22.4], [-6.69, 3.43, 22.82], [-6.67, 0.25, 22.85], [-7.84, 5.58, 23.75], [-10.16, 1.84, 23.79], [0.02, 7.39, 23.87], [0.01, 3.76, 23.95], [-5.56, 5.47, 24.14], [-7.88, 1.87, 24.08], [-8.81, 3.89, 24.72], [-8.96, 7.33, 25.02], [-6.72, 0.55, 37.71], [-7.99, 6.85, 35.5], [-6.41, 6.41, 34.37], [-6.72, 0.58, 33.22], [-7.97, 6.89, 31.06], [-6.75, 0.56, 28.94], [-6.39, 6.41, 27.78], [-7.96, 6.88, 26.64], [-8.62, 2.56, 37.71], [-9.88, 1.46, 35.5], [-8.3, 1.02, 34.37], [-8.62, 2.6, 33.22], [-9.87, 1.5, 31.06], [-8.65, 2.58, 28.88], [-8.32, 1.03, 27.75], [-9.96, 1.38, 26.53], [-7.67, 5.26, 37.71], [-8.94, 4.15, 35.5], [-7.36, 3.72, 34.37], [-7.67, 5.29, 33.22], [-8.92, 4.2, 31.06], [-7.69, 5.29, 28.86], [-7.35, 3.72, 27.75], [-8.92, 4.06, 26.59], [-1.04, 1.89, 37.71], [-2.3, 0.79, 35.5], [-0.72, 0.35, 34.37], [-1.03, 1.93, 33.22], [-2.29, 0.83, 31.06], [-1.01, 1.88, 28.85], [-0.73, 0.28, 27.69], [-2.41, 0.65, 26.66], [-10.52, 4.58, 37.71], [-1.35, 3.48, 35.5], [-10.2, 3.04, 34.37], [-10.51, 4.62, 33.22], [-1.34, 3.52, 31.06], [-10.51, 4.59, 28.83], [-10.22, 2.99, 27.67], [-1.46, 3.42, 26.63], [-9.57, 7.28, 37.71], [-0.4, 6.17, 35.5], [-9.25, 5.73, 34.37], [-9.57, 7.31, 33.22], [-0.39, 6.22, 31.06], [-9.57, 7.27, 28.85], [-9.26, 5.7, 27.64], [-0.47, 6.11, 26.53], [-3.88, 1.22, 37.71], [-5.14, 0.12, 35.5], [-3.56, 7.08, 34.37], [-3.88, 1.26, 33.22], [-5.13, 0.16, 31.06], [-3.86, 1.26, 28.95], [-3.57, 7.04, 27.9], [-5.09, 0.11, 26.73], [-2.93, 3.91, 37.71], [-4.2, 2.81, 35.5], [-2.61, 2.37, 34.37], [-2.93, 3.95, 33.22], [-4.18, 2.85, 31.06], [-2.92, 3.92, 28.92], [-2.63, 2.31, 27.78], [-4.18, 2.84, 26.68], [-1.98, 6.6, 37.71], [-3.25, 5.5, 35.5], [-1.67, 5.06, 34.37], [-1.98, 6.64, 33.22], [-3.23, 5.54, 31.06], [-1.95, 6.6, 28.9], [-1.68, 5.03, 27.72], [-3.3, 5.49, 26.67], [-5.78, 3.24, 37.71], [-7.04, 2.13, 35.5], [-5.46, 1.7, 34.37], [-5.77, 3.27, 33.22], [-7.03, 2.18, 31.06], [-5.78, 3.28, 28.92], [-5.41, 1.67, 27.84], [-6.95, 2.11, 26.77], [-4.83, 5.93, 37.71], [-6.09, 4.83, 35.5], [-4.51, 4.39, 34.37], [-4.83, 5.97, 33.22], [-6.08, 4.87, 31.06], [-4.85, 5.94, 28.93], [-4.53, 4.38, 27.79], [-6.1, 4.85, 26.61]], "largest_force_eV_per_A": 0.06}, "run_times": ["structure search with the learned potential PET-MAD and D3 (228 atoms): 642 s on 16 vCPUs (AMD EPYC).", "r²SCAN+rVV10 potentials and edges of a bulk crystal in our DFT code (20 atoms): 5 s on 16 vCPUs (AMD EPYC).", "HSE06 band edges of a bulk crystal in our DFT code (20 atoms): 28 s on 16 vCPUs (AMD EPYC).", "r²SCAN+rVV10 relaxation of a slab in our DFT code, 6 runs (140 to 228 atoms): 570 to 6,824 s each on 16 vCPUs (Intel Xeon).", "r²SCAN+rVV10 single point of a slab in our DFT code, 3 runs (140 to 228 atoms): 484 to 6,462 s each on 16 vCPUs (Intel Xeon).", "r²SCAN+rVV10 relaxation of a slab in our DFT code, 2 runs (88 atoms): 60 to 78 s each on 16 vCPUs (AMD EPYC).", "r²SCAN+rVV10 single point of a slab in our DFT code, 2 runs (88 atoms): 33 to 97 s each on 16 vCPUs (Intel Xeon)."]}